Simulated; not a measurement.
{"formula": "Ac2Al2Ge", "space_group": "Cmcm", "property": "Bader charges", "method": {"name": "r²SCAN, with Bader's analysis of the density", "program": "our DFT code", "known_error": "In our tests on over 100 crystals, our DFT code's and VASP's mean charges of an element differed by 0.01 e in the median, and by about 0.3 e at most, in perchlorates, where our DFT code's match a calculation with all the electrons."}, "notes": ["Sites are numbered by element in the order of the structure's list, and are given only where an element's atoms differ by 0.05 e or more.", "A Bader charge is not an oxidation state: in a salt it's usually smaller, and in an alloy it also counts how the atoms share the space.", "Our own script averages the atoms' charges, and gives any maximum of the density on a bond between two like atoms of a non-metal or metalloid to those atoms.", "Electrons between the atoms, as in an electride, count as an atom's unless the density has a maximum there.", "The values leave out spin–orbit coupling.", "The remaining notes are on the crystal's structure and ground state.", "r²SCAN can give a metal moments that are too large, or that the real one lacks, and can choose the wrong order."], "caution": "The crystal's structure or ground state is in some doubt; see the notes after the results.", "structure": {"cell": {"a": 4.311, "b": 27.795, "c": 4.744}, "sites": [["Ac", "4c", 0, 0.0735, 0.25], ["Ac", "4c", 0, 0.7041, 0.25], ["Al", "4c", 0, 0.3825, 0.25], ["Al", "4c", 0, 0.4769, 0.25], ["Ge", "4c", 0, 0.8291, 0.25]], "relaxed_in": "r²SCAN", "starting_structure": "a guess, made by putting other elements into another crystal's structure, and relaxing or resizing it with learned potentials"}, "values": {"mean_charges_e": {"Ac": 1.39, "Al": -0.34, "Ge": -2.1}, "charges_of_unlike_sites_e": {"Ac1": 1.47, "Ac2": 1.31, "Al1": -0.06, "Al2": -0.62}, "mean_basin_volumes_Å3": {"Ac": 29.6, "Al": 23.8, "Ge": 35.3}}, "ground_state": {"method": "r²SCAN", "program": "our DFT code", "energy_above_hull_meV_per_atom": 17, "magnetic_order": "antiferromagnetic", "kind_of_order_is_decided_in_this_method": false}, "notes_on_the_results": {"notes": ["The remaining notes are on the crystal's structure and ground state.", "The magnetic order is undecided, since the lowest states are too close to rank with confidence."]}, "run_times": {"this_property": ["Our DFT code, r²SCAN single point with Bader charges (20 atoms, 216 k-points, spin-polarised): 3.7 min on 16 vCPUs (Intel Xeon)."]}}